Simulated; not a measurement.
{"material": "P6₃/mmc Nd(0001) on I-42m Cu₂ZnGeS₄(110)", "family": "metals on semiconductors and insulators", "design": {"substrate": "Cu2ZnGeS4", "film": "Nd", "fit": 1}, "method": "One abrupt interface between two stoichiometric slabs in vacuum, at 0 K, with the film strained to the substrate. Indices are on the axes of each space group's standard setting. Each crystal was relaxed beforehand in r²SCAN+rVV10 in VASP. The learned potential PET-MAD ranked its faces and endings, and with D3 chose the arrangement, and but for magnetic metals and some other magnets set the film's thinning and inner displacements and each slab's far face, which DFT holds as they are. r²SCAN+rVV10 in our DFT code (PAW, 480 eV, dipole correction) relaxed up to 6 Å on each side of the interface, and the same atoms of each slab alone, for up to three pairs of endings. The values are those of the pair with the highest work of separation less the cost of its two cuts, which is the potential's less what the bare slabs gain in DFT. Band edges are those of the unstrained bulk crystals in HSE06, plus any spin–orbit shift from r²SCAN in VASP, lined up by the atoms' potentials in each slab's middle, and followed to the interface along any field there.", "check_against_measurements": {"summary": "The barriers were compared with published measurements on 249 pairs, whatever face was measured and with a pair's two barriers related by its measured gap, and were 0.45 eV off for electrons and 0.53 for holes (root mean square), with the largest misses on wide gaps. Their differences between two substrates under one metal beat predicting none, though for electrons only narrowly without the gaps of over 5 eV, but those between two metals on one substrate didn't: they were 0.44 eV off against 0.38, though 70% of those measured at 0.2 eV or more had the right sign. The works were compared with those of 62 pairs, mostly from liquid drops on ceramics or glass and then raised by 28% (the median by which the solid metals' calculated surface energies exceed their liquids' measured surface tensions), and were 0.76 J/m² too high on average, most of all on nitrides, SiC and diamond, and their differences were worse than predicting none (1.04 against 0.54 J/m²). The dipole is unchecked. Where two metals' barriers were calculated to differ by 0.65 eV or more, the measured difference was typically a third of that, so a ranking of metals is the calculation's, and may not hold in real contacts. The 25 electron barriers that were calculated at 0.6 eV or less, with 1.5 eV or more for holes, were 0.5 eV too low on average. About a fifth of the library was added after this comparison: most of its magnets, ordered alloys and semimetals, every crystal of over 24 atoms, and those with Pr, Nd or a noble gas. Eleven electron barriers with those metals, seven of them Cr's, were then 0.77 eV off, or 0.43 without Cr on BN, which was 2.2 eV too low. Three more were stopped unfinished.", "properties": {"electron barrier": {"bar": "missed, with an error in a change of substrate of 0.63 eV, against a bar of 0.40 and 1.31 for predicting no change", "least_change_taken_as_resolved": "0.65 eV"}, "hole barrier": {"bar": "missed, with an error in a change of substrate of 0.80 eV, against a bar of 0.40 and 1.71 for predicting no change", "least_change_taken_as_resolved": "0.8 eV"}}, "failed": {"a barrier's change between two metals on one substrate": "an error of 0.44 eV, against a bar of 0.40 and 0.38 for predicting no change", "work of separation": "an error in a change of 1.04 J/m², against a bar of 0.45 and 0.54 for predicting no change"}}, "known_limit": "Against measurements of liquid metals on crystals with a gap, this method's works of separation did worse than predicting no change. They are those of ideal, clean faces, and can be many times the measured ones, above all on diamond, SiC and nitrides. Our DFT code often warns that a k-mesh, which is shifted off Γ, lacks the crystal's symmetry. For 107 bulk crystals with that warning, the HSE06 gaps were within 0.1 eV of VASP's. Its effect on the slabs is untested.", "warnings": ["The 4f electrons of Nd are held in the core, as for a trivalent atom, by pslibrary's PAW files with an added f projector that was set by agreement with VASP.", "Nothing tests how far the two crystals would react in time, or whether this interface could be grown. Other faces, endings or oxygen contents can give very different values."], "caution": "Some of these results are doubtful; see the notes after them.", "substrate": {"formula": "Cu2ZnGeS4", "space_group": "I-42m", "lattice_lengths_A": [5.262, 5.262, 10.58], "face": "(110)", "cells_in_the_ending": 1, "outer_planes_before_relaxing": "CuS, ZnGeS₂ at 1.9 Å (the cut goes through a plane of Cu₂S₂, and leaves it partly filled, with CuS)", "on_the_relaxed_bare_face": "each element's outermost atom lies at a depth of 0.0 Å for S, 0.7 Å for Cu, 1.9 Å for Ge and 2.5 Å for Zn", "hse06_gap_eV": 1.66, "r2scan_rvv10_gap_without_spin_orbit_coupling_eV": 0.8, "spin_orbit_coupling_included": true, "bare_ionisation_energy_eV": 6.16, "bare_electron_affinity_eV": 4.5}, "film": {"formula": "Nd", "space_group": "P6_3/mmc", "lattice_lengths_A": [3.691, 3.691, 11.843], "face": "(0001)", "cells_in_the_ending": 1, "outer_planes_before_relaxing": "Nd, Nd at 3.0 Å", "note": "The lattice lengths are the unstrained crystal's, and the bare levels the strained film's.", "bare_work_function_eV": 3.36}, "fit": "10 cells of Nd(0001) on 3 of Cu₂ZnGeS₄(110), with [1-100] along [1-11], in 118.1 Å² and 184 atoms; the film is strained by +1.2% and −1.1% in the plane and −0.4% along its normal", "values": {"electron_barrier_eV": 0.64, "hole_barrier_eV": 1.02, "work_of_separation_J_per_m2": 3.01, "shortest_distance_across_A": 2.7, "interface_dipole_eV": -1.77}, "standard_errors": {}, "definitions": {"electron_barrier_eV": "The substrate's conduction edge less the Fermi level.", "hole_barrier_eV": "The Fermi level less the substrate's valence edge.", "work_of_separation_J_per_m2": "The energy to part the interface into two relaxed slabs, with the film still strained.", "shortest_distance_across_A": "The shortest distance between an atom of the substrate and one of the film.", "interface_dipole_eV": "How far joining raises the film's levels against the substrate's, from where a common vacuum level puts them."}, "search": ["the learned potential PET-MAD, with D3's dispersion, relaxed 32 placings, and has a work of separation of 2.35 J/m² for this one", "Cu₂ZnGeS₄ ends, before relaxing and in one cell of its face, in CuS, ZnGeS₂ at 1.9 Å (the cut goes through a plane of Cu₂S₂, and leaves it partly filled, with CuS)", "Nd ends, before relaxing and in one cell of its face, in Nd, Nd at 3.0 Å", "the potential has no spin, and was given La in place of Nd"], "other_endings": [], "bonding": "shortest distance across 2.70 Å (Nd–S, the film's atom first); contacts within 1.17 times their covalent radii and 0.7 Å of both atoms' shortest: Nd–S 25.4 per nm² at 2.70–3.39 Å, Nd–Cu 7.6 per nm² at 2.96–3.27 Å, Nd–Zn 5.1 per nm² at 2.96–3.37 Å, Nd–Ge 2.5 per nm² at 2.99–3.20 Å", "structure": {"cell_A": [[6.468, 0.0, 0.0], [-0.091, 18.261, 0.0], [0.0, 0.0, 46.08]], "symbols": "Cu S Zn Ge S S S Cu Cu S Zn Ge S S S Cu Cu S Zn Ge S S S Cu Cu S Zn Ge S S S Cu Cu S Zn Ge S S S Cu Cu S Zn Ge S S S Cu Cu S Zn Ge S S S Cu Cu S Zn Ge S S S Cu Cu S Zn Ge S S S Cu Cu S Zn Ge S S S Cu Cu S Zn Ge S S S Cu Cu S Zn Ge S S S Cu Cu S Zn Ge S S S Cu Cu S Zn Ge S S S Cu Cu S Zn Ge S S S Cu Cu S Zn Ge S S S Cu Cu S Zn Ge S S S Cu Cu S Zn Ge S S S Cu Nd Nd Nd Nd Nd Nd Nd Nd Nd Nd Nd Nd Nd Nd Nd Nd Nd Nd Nd Nd Nd Nd Nd Nd Nd Nd Nd Nd Nd Nd Nd Nd Nd Nd Nd Nd Nd Nd Nd Nd", "substrate_atoms": 144, "positions_from_the_learned_potential_A": [[5.69, 3.65, 7.27], [5.23, 5.56, 6.54], [1.93, 3.35, 9.03], [4.29, 6.0, 8.43], [2.1, 5.49, 8.37], [6.45, 2.22, 8.63], [5.36, 5.36, 10.35], [1.1, 5.99, 10.34], [5.36, 3.1, 10.45], [3.25, 2.24, 10.52], [4.28, 6.09, 12.29], [2.14, 3.04, 12.29], [0.0, 2.34, 12.29], [2.08, 5.29, 12.29], [3.24, 2.27, 14.1], [5.37, 3.04, 14.15], [1.05, 6.09, 14.15], [5.38, 5.31, 14.21], [2.14, 3.04, 16.01], [4.28, 6.09, 16.01], [2.14, 5.39, 16.01], [6.41, 2.25, 16.01], [5.38, 5.31, 17.82], [1.05, 6.09, 17.87], [5.37, 3.04, 17.87], [3.24, 2.27, 17.93], [4.28, 6.09, 19.74], [2.14, 3.04, 19.74], [0.0, 2.34, 19.74], [2.08, 5.29, 19.74], [3.24, 2.27, 21.54], [5.37, 3.04, 21.6], [1.05, 6.09, 21.6], [5.38, 5.31, 21.65], [2.24, 2.97, 23.52], [4.28, 6.07, 23.41], [2.13, 5.34, 23.56], [6.46, 2.29, 23.48], [5.37, 5.37, 25.28], [1.14, 6.2, 25.43], [5.46, 3.01, 25.43], [3.38, 2.03, 25.36], [6.2, 0.75, 26.62], [2.71, 3.12, 27.25], [0.39, 2.87, 27.3], [2.03, 6.14, 27.65], [4.95, 4.03, 30.29], [3.36, 2.0, 29.24], [3.51, 9.74, 7.27], [3.05, 11.65, 6.54], [6.21, 9.44, 9.03], [2.1, 12.09, 8.43], [6.39, 11.57, 8.37], [4.26, 8.31, 8.63], [3.18, 11.45, 10.35], [5.38, 12.07, 10.34], [3.18, 9.19, 10.45], [1.07, 8.33, 10.52], [2.1, 12.17, 12.29], [-0.05, 9.13, 12.29], [4.28, 8.43, 12.29], [6.36, 11.38, 12.29], [1.06, 8.36, 14.1], [3.19, 9.13, 14.15], [5.33, 12.17, 14.15], [3.2, 11.4, 14.21], [-0.05, 9.13, 16.01], [2.1, 12.17, 16.01], [-0.04, 11.47, 16.01], [4.22, 8.34, 16.01], [3.2, 11.4, 17.82], [5.33, 12.17, 17.87], [3.19, 9.13, 17.87], [1.06, 8.36, 17.93], [2.1, 12.17, 19.74], [-0.05, 9.13, 19.74], [4.28, 8.43, 19.74], [6.36, 11.38, 19.74], [1.06, 8.36, 21.54], [3.19, 9.13, 21.6], [5.33, 12.17, 21.6], [3.2, 11.4, 21.65], [6.37, 9.2, 23.36], [2.06, 12.21, 23.41], [6.38, 11.53, 23.5], [4.2, 8.33, 23.47], [3.16, 11.41, 25.23], [5.3, 12.24, 25.38], [3.19, 9.08, 25.36], [1.01, 8.46, 25.24], [3.84, 6.66, 26.36], [0.26, 9.02, 27.3], [4.39, 8.7, 27.28], [6.3, 11.5, 27.29], [2.62, 8.99, 30.38], [0.92, 7.61, 29.12], [1.32, 15.83, 7.27], [0.86, 17.74, 6.54], [4.03, 15.53, 9.03], [-0.08, 18.18, 8.43], [4.2, 17.66, 8.37], [2.07, 14.39, 8.63], [0.99, 17.54, 10.35], [3.19, 18.16, 10.34], [0.99, 15.27, 10.45], [5.35, 14.41, 10.52], [-0.09, 18.26, 12.29], [4.24, 15.22, 12.29], [2.1, 14.52, 12.29], [4.17, 17.47, 12.29], [5.34, 14.44, 14.1], [1.0, 15.22, 14.15], [3.14, 18.26, 14.15], [1.01, 17.49, 14.21], [4.24, 15.22, 16.01], [-0.09, 18.26, 16.01], [4.24, 17.56, 16.01], [2.03, 14.42, 16.01], [1.01, 17.49, 17.82], [3.14, 18.26, 17.87], [1.0, 15.22, 17.87], [5.34, 14.44, 17.93], [-0.09, 18.26, 19.74], [4.24, 15.22, 19.74], [2.1, 14.52, 19.74], [4.17, 17.47, 19.74], [5.34, 14.44, 21.54], [1.0, 15.22, 21.6], [3.14, 18.26, 21.6], [1.01, 17.49, 21.65], [4.2, 15.18, 23.4], [6.46, 0.03, 23.41], [4.23, 17.55, 23.46], [1.95, 14.47, 23.51], [0.88, 17.58, 25.33], [3.17, 17.92, 25.42], [0.76, 15.28, 25.32], [5.12, 14.49, 25.38], [1.77, 12.49, 26.64], [3.85, 15.85, 26.74], [1.88, 14.65, 27.21], [4.74, 0.44, 28.33], [4.79, 15.08, 28.9], [5.83, 12.92, 29.03], [1.88, 6.43, 39.54], [4.08, 6.43, 36.72], [2.33, 4.75, 33.83], [4.21, 6.71, 29.63], [1.9, 2.78, 39.54], [4.1, 2.78, 36.72], [2.59, 0.32, 34.1], [3.56, 2.38, 32.14], [5.13, 4.6, 39.54], [0.85, 4.61, 36.72], [6.22, 2.31, 33.78], [1.19, 4.5, 29.76], [1.83, 17.39, 39.54], [4.02, 17.39, 36.72], [3.06, 15.28, 33.57], [3.73, 17.32, 30.53], [5.14, 0.95, 39.54], [0.87, 0.96, 36.72], [6.05, 17.28, 33.08], [0.4, 1.27, 30.02], [1.85, 13.74, 39.54], [4.04, 13.74, 36.72], [3.33, 11.6, 33.89], [4.47, 13.62, 31.46], [5.07, 15.56, 39.54], [0.8, 15.57, 36.72], [0.28, 13.79, 33.79], [1.0, 15.26, 29.88], [1.86, 10.08, 39.54], [4.06, 10.09, 36.72], [3.51, 8.32, 33.19], [5.09, 10.17, 29.81], [5.09, 11.91, 39.54], [0.82, 11.91, 36.72], [6.29, 10.21, 33.73], [1.54, 11.61, 31.0], [5.11, 8.26, 39.54], [0.84, 8.26, 36.72], [5.52, 5.46, 33.1], [0.68, 7.83, 32.07]], "relaxed_positions_A": [[5.69, 3.65, 7.27], [5.23, 5.56, 6.54], [1.93, 3.35, 9.03], [4.29, 6.0, 8.43], [2.1, 5.49, 8.37], [6.45, 2.22, 8.63], [5.36, 5.36, 10.35], [1.1, 5.99, 10.34], [5.36, 3.1, 10.45], [3.25, 2.24, 10.52], [4.28, 6.09, 12.29], [2.14, 3.04, 12.29], [0.0, 2.34, 12.29], [2.08, 5.29, 12.29], [3.24, 2.27, 14.1], [5.37, 3.04, 14.15], [1.05, 6.09, 14.15], [5.38, 5.31, 14.21], [2.14, 3.04, 16.01], [4.28, 6.09, 16.01], [2.14, 5.39, 16.01], [6.41, 2.25, 16.01], [5.38, 5.31, 17.82], [1.05, 6.09, 17.87], [5.37, 3.04, 17.87], [3.24, 2.27, 17.93], [4.28, 6.09, 19.74], [2.14, 3.04, 19.74], [0.0, 2.34, 19.74], [2.08, 5.29, 19.74], [3.24, 2.27, 21.54], [5.37, 3.04, 21.6], [1.05, 6.09, 21.6], [5.38, 5.31, 21.65], [2.28, 2.97, 23.63], [4.33, 6.13, 23.4], [2.21, 5.36, 23.53], [6.47, 2.28, 23.45], [5.61, 5.29, 25.03], [1.39, 6.18, 25.48], [5.09, 3.1, 24.95], [3.24, 2.2, 25.66], [7.18, 0.46, 27.21], [2.11, 2.35, 27.86], [-1.04, 4.55, 28.22], [2.14, 6.13, 27.69], [3.55, 4.97, 31.35], [3.03, 0.03, 28.27], [3.51, 9.74, 7.27], [3.05, 11.65, 6.54], [6.21, 9.44, 9.03], [2.1, 12.09, 8.43], [6.39, 11.57, 8.37], [4.26, 8.31, 8.63], [3.18, 11.45, 10.35], [5.38, 12.07, 10.34], [3.18, 9.19, 10.45], [1.07, 8.33, 10.52], [2.1, 12.17, 12.29], [-0.05, 9.13, 12.29], [4.28, 8.43, 12.29], [6.36, 11.38, 12.29], [1.06, 8.36, 14.1], [3.19, 9.13, 14.15], [5.33, 12.17, 14.15], [3.2, 11.4, 14.21], [-0.05, 9.13, 16.01], [2.1, 12.17, 16.01], [-0.04, 11.47, 16.01], [4.22, 8.34, 16.01], [3.2, 11.4, 17.82], [5.33, 12.17, 17.87], [3.19, 9.13, 17.87], [1.06, 8.36, 17.93], [2.1, 12.17, 19.74], [-0.05, 9.13, 19.74], [4.28, 8.43, 19.74], [6.36, 11.38, 19.74], [1.06, 8.36, 21.54], [3.19, 9.13, 21.6], [5.33, 12.17, 21.6], [3.2, 11.4, 21.65], [6.49, 9.2, 23.46], [2.09, 12.16, 23.5], [6.39, 11.53, 23.52], [4.3, 8.37, 23.38], [3.16, 11.42, 25.33], [5.27, 12.27, 25.39], [3.37, 9.16, 25.29], [1.22, 8.42, 25.24], [4.17, 5.82, 26.63], [0.4, 8.99, 27.33], [4.68, 8.24, 26.89], [6.33, 11.42, 27.3], [2.71, 9.06, 30.55], [1.26, 7.76, 29.19], [1.32, 15.83, 7.27], [0.86, 17.74, 6.54], [4.03, 15.53, 9.03], [-0.08, 18.18, 8.43], [4.2, 17.66, 8.37], [2.07, 14.39, 8.63], [0.99, 17.54, 10.35], [3.19, 18.16, 10.34], [0.99, 15.27, 10.45], [5.35, 14.41, 10.52], [-0.09, 18.26, 12.29], [4.24, 15.22, 12.29], [2.1, 14.52, 12.29], [4.17, 17.47, 12.29], [5.34, 14.44, 14.1], [1.0, 15.22, 14.15], [3.14, 18.26, 14.15], [1.01, 17.49, 14.21], [4.24, 15.22, 16.01], [-0.09, 18.26, 16.01], [4.24, 17.56, 16.01], [2.03, 14.42, 16.01], [1.01, 17.49, 17.82], [3.14, 18.26, 17.87], [1.0, 15.22, 17.87], [5.34, 14.44, 17.93], [-0.09, 18.26, 19.74], [4.24, 15.22, 19.74], [2.1, 14.52, 19.74], [4.17, 17.47, 19.74], [5.34, 14.44, 21.54], [1.0, 15.22, 21.6], [3.14, 18.26, 21.6], [1.01, 17.49, 21.65], [4.21, 15.18, 23.46], [6.42, 0.04, 23.42], [4.19, 17.58, 23.5], [1.97, 14.42, 23.47], [0.9, 17.52, 25.22], [3.14, 18.19, 25.48], [0.64, 15.22, 25.09], [5.02, 14.57, 25.51], [2.53, 13.14, 28.08], [3.59, 16.28, 26.92], [1.72, 14.98, 27.11], [5.41, 0.22, 28.71], [4.76, 15.22, 28.77], [5.05, 13.21, 27.82], [2.39, 7.23, 39.3], [4.59, 7.23, 36.48], [2.46, 3.28, 33.29], [4.36, 6.85, 29.4], [2.41, 3.57, 39.3], [4.61, 3.58, 36.48], [2.59, -0.23, 33.7], [4.4, 2.6, 29.77], [5.63, 5.4, 39.3], [1.36, 5.4, 36.48], [5.66, 1.68, 33.33], [1.18, 4.71, 29.82], [2.34, 18.18, 39.3], [4.53, 18.19, 36.48], [2.6, 14.43, 33.39], [4.05, 17.04, 30.83], [5.65, 1.75, 39.3], [1.38, 1.75, 36.48], [6.03, 16.27, 33.27], [1.08, 0.8, 30.46], [2.36, 14.53, 39.3], [4.55, 14.53, 36.48], [2.62, 10.62, 33.08], [4.06, 13.19, 30.62], [5.58, 16.36, 39.3], [1.31, 16.36, 36.48], [-0.34, 12.63, 33.27], [0.87, 15.57, 29.72], [2.37, 10.88, 39.3], [4.57, 10.88, 36.48], [2.53, 7.18, 32.88], [3.82, 10.44, 28.24], [5.6, 12.7, 39.3], [1.33, 12.71, 36.48], [5.76, 9.12, 34.14], [0.8, 11.5, 29.94], [5.62, 9.05, 39.3], [1.34, 9.05, 36.48], [5.71, 5.34, 33.2], [-0.62, 8.91, 31.16]], "largest_force_eV_per_A": 0.396}, "notes_on_the_results": {"warnings": ["Cu₂ZnGeS₄'s bare levels, and so the dipole, are those of its partly filled plane, and may be far from a real surface's. So may the line-up, where the crystals hardly bond.", "The joined cell has rearranged, moving an atom of S in Cu₂ZnGeS₄ by 3.6 Å and an atom of Nd in Nd by 2.3 Å, and another search could end elsewhere.", "The crystals have begun to react or mix, and the values include that. These atoms have lost at least half of their shortest bonds to their own crystal, and are bonded to the other: 1 Ge of Cu₂ZnGeS₄ (from S to Nd), 3 S of Cu₂ZnGeS₄ (from Cu to Nd), 1 Cu of Cu₂ZnGeS₄ (from S to Nd), 1 S of Cu₂ZnGeS₄ (from Ge to Nd) and 1 Zn of Cu₂ZnGeS₄ (from S to Nd).", "In the joined cell, through much of the slab of Nd, some distances between neighbours have changed by about 0.5 Å beyond any strain, so it may no longer have the structure that is named.", "Relaxation hadn't settled in the joined cell (0.40 eV/Å)."]}, "run_times": ["structure search with the learned potential PET-MAD and D3 (184 atoms): 604 s on 16 vCPUs (AMD EPYC).", "r²SCAN+rVV10 potentials and edges of a bulk crystal in our DFT code (8 atoms): 7 s on 16 vCPUs (AMD EPYC).", "HSE06 band edges of a bulk crystal in our DFT code (8 atoms): 18 s on 16 vCPUs (AMD EPYC).", "r²SCAN+rVV10 relaxation of a slab in our DFT code, 4 runs (144 to 184 atoms): 435 to 4,058 s each on 16 vCPUs (AMD EPYC, Intel Xeon).", "r²SCAN+rVV10 single point of a slab in our DFT code (184 atoms): 421 s on 60 vCPUs (Intel Xeon).", "r²SCAN+rVV10 single point of a slab in our DFT code (144 atoms): 870 s on 16 vCPUs (Intel Xeon).", "r²SCAN+rVV10 relaxation of a slab in our DFT code (40 atoms): 830 s on 16 vCPUs (AMD EPYC).", "r²SCAN+rVV10 single point of a slab in our DFT code (40 atoms): 122 s on 16 vCPUs (AMD EPYC)."]}